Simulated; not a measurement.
{"material": "P4/nmm PrOI(001) on F-43m ZnSe(110)", "family": "junctions of semiconductors and insulators", "design": {"substrate": "ZnSe", "film": "PrOI", "fit": 1}, "method": "One abrupt interface between two stoichiometric slabs in vacuum, at 0 K, with the film strained to the substrate. Indices are on the axes of each space group's standard setting. Each crystal was relaxed beforehand in r²SCAN+rVV10 in VASP. The learned potential PET-MAD ranked its faces and endings, and with D3 chose the arrangement, and but for magnetic metals and some other magnets set the film's thinning and inner displacements and each slab's far face, which DFT holds as they are. r²SCAN+rVV10 in our DFT code (PAW, 480 eV, dipole correction) relaxed up to 6 Å on each side of the interface, and the same atoms of each slab alone, for up to three pairs of endings. The values are those of the pair with the highest work of separation less the cost of its two cuts, which is the potential's less what the bare slabs gain in DFT. Band edges are those of the unstrained bulk crystals in HSE06, plus any spin–orbit shift from r²SCAN in VASP, lined up by the atoms' potentials in each slab's middle, and followed to the interface along any field there.", "check_against_measurements": {"summary": "The valence offsets were compared with published measurements on 103 pairs, whatever face was measured, and the conduction offsets on 40, many of them derived from measured gaps. They were 0.91 and 0.93 eV off (root mean square). Half of the valence offsets were within 0.38 eV, but 19 missed by over 1 eV, and the worst by 3.9 eV. Sorted afterwards, those with a face that is said to be made neutral by a partly filled plane, or with a warning of a field, did no better than predicting no change, and those with a gap of over 6 eV were about 1.2 eV off. The work and the dipole are unchecked. About a fifth of the library was added after this comparison: most of its magnets, ordered alloys and semimetals, every crystal of over 24 atoms, and those with Pr, Nd or a noble gas.", "properties": {"valence offset": {"bar": "missed, with a mean error in a change of 0.92 eV, against a bar of 0.35 and 1.76 for predicting no change", "least_change_taken_as_resolved": "0.95 eV"}, "conduction offset": {"bar": "missed, with a mean error in a change of 0.70 eV, against a bar of 0.35 and 1.42 for predicting no change", "least_change_taken_as_resolved": "0.95 eV"}}}, "known_limit": "Our DFT code often warns that a k-mesh, which is shifted off Γ, lacks the crystal's symmetry. For 107 bulk crystals with that warning, the HSE06 gaps were within 0.1 eV of VASP's. Its effect on the slabs is untested.", "warnings": ["The 4f electrons of Pr are held in the core, as for a trivalent atom, by pslibrary's PAW files with an added f projector that was set by agreement with VASP.", "In real PrOI, 4f levels can lie inside this gap, which may then be narrower by over 1 eV, with a higher valence edge, and neither code has them.", "Nothing tests how far the two crystals would react in time, or whether this interface could be grown. Other faces, endings or oxygen contents can give very different values."], "substrate": {"formula": "ZnSe", "space_group": "F-43m", "lattice_lengths_A": [5.645, 5.645, 5.645], "face": "(110)", "cells_in_the_ending": 1, "outer_planes_before_relaxing": "ZnSe, ZnSe at 2.0 Å", "on_the_relaxed_bare_face": "each element's outermost atom lies at a depth of 0.0 Å for Se and 0.6 Å for Zn", "hse06_gap_eV": 2.34, "r2scan_rvv10_gap_without_spin_orbit_coupling_eV": 1.87, "spin_orbit_coupling_included": true, "bare_ionisation_energy_eV": 6.18, "bare_electron_affinity_eV": 3.84}, "film": {"formula": "PrOI", "space_group": "P4/nmm", "lattice_lengths_A": [4.105, 4.105, 9.232], "face": "(001)", "cells_in_the_ending": 1, "outer_planes_before_relaxing": "I, Pr at 1.9 Å", "on_the_relaxed_bare_face": "each element's outermost atom lies at a depth of 0.0 Å for I, 1.9 Å for Pr and 3.1 Å for O", "note": "The lattice lengths are the unstrained crystal's, and the bare levels the strained film's.", "hse06_gap_eV": 4.32, "r2scan_rvv10_gap_without_spin_orbit_coupling_eV": 4.03, "spin_orbit_coupling_included": true, "bare_ionisation_energy_eV": 6.78, "bare_electron_affinity_eV": 2.46}, "fit": "4 cells of PrOI(001) on 3 of ZnSe(110), with [110] along [001], in 67.6 Å² and 108 atoms; the film is strained by +3.1% and −2.8% in the plane and +0.6% along its normal", "values": {"valence_offset_eV": -0.69, "conduction_offset_eV": 1.29, "work_of_separation_J_per_m2": 0.16, "shortest_distance_across_A": 3.74, "interface_dipole_eV": -0.1, "alignment": "straddling (type I), with the lower conduction edge in ZnSe and the higher valence edge in ZnSe"}, "standard_errors": {}, "definitions": {"valence_offset_eV": "The film's valence edge less the substrate's.", "conduction_offset_eV": "The film's conduction edge less the substrate's.", "work_of_separation_J_per_m2": "The energy to part the interface into two relaxed slabs, with the film still strained.", "shortest_distance_across_A": "The shortest distance between an atom of the substrate and one of the film.", "interface_dipole_eV": "How far joining raises the film's levels against the substrate's, from where a common vacuum level puts them."}, "search": ["the learned potential PET-MAD, with D3's dispersion, relaxed 32 placings, and has a work of separation of 0.18 J/m² for this one", "ZnSe ends, before relaxing and in one cell of its face, in ZnSe, ZnSe at 2.0 Å", "PrOI ends, before relaxing and in one cell of its face, in I, Pr at 1.9 Å", "the potential has no spin, and was given La in place of Pr"], "other_endings": [], "bonding": "shortest distance across 3.74 Å (I–Se, the film's atom first); contacts within 1.17 times their covalent radii and 0.7 Å of both atoms' shortest: none", "structure": {"cell_A": [[0.0, 5.645, 0.0], [-11.974, 0.0, 0.0], [0.0, 0.0, 50.4]], "symbols": "Zn Se Zn Se Zn Se Zn Se Zn Se Zn Se Zn Se Zn Se Zn Se Zn Se Zn Se Zn Se Zn Se Zn Se Zn Se Zn Se Zn Se Zn Se Zn Se Zn Se Zn Se Zn Se Zn Se Zn Se Zn Se Zn Se Zn Se Zn Se Zn Se Zn Se I Pr O O Pr I I Pr O O Pr I I Pr O O Pr I I Pr O O Pr I I Pr O O Pr I I Pr O O Pr I I Pr O O Pr I I Pr O O Pr I", "substrate_atoms": 60, "positions_from_the_learned_potential_A": [[-5.99, 3.24, 7.17], [-3.99, 4.36, 6.54], [-7.98, 5.63, 8.61], [-5.99, 1.41, 8.71], [-5.99, 2.83, 10.71], [-7.98, 4.25, 10.67], [-7.98, 0.0, 12.68], [-5.99, 1.41, 12.68], [-5.99, 2.82, 14.67], [-7.98, 4.23, 14.67], [-7.98, 0.0, 16.67], [-5.99, 1.41, 16.67], [-5.99, 2.82, 18.67], [-7.98, 4.23, 18.67], [-7.99, 0.01, 20.64], [-5.99, 1.43, 20.67], [-5.99, 2.82, 22.71], [-7.99, 4.23, 22.64], [-7.98, 0.4, 24.19], [-5.98, 1.56, 24.77], [-2.0, 3.24, 7.17], [-0.0, 4.36, 6.54], [-3.99, 5.63, 8.61], [-2.0, 1.41, 8.71], [-1.99, 2.83, 10.71], [-3.99, 4.25, 10.67], [-3.99, 0.0, 12.68], [-2.0, 1.41, 12.68], [-2.0, 2.82, 14.67], [-3.99, 4.23, 14.67], [-3.99, 0.0, 16.67], [-2.0, 1.41, 16.67], [-2.0, 2.82, 18.67], [-3.99, 4.23, 18.67], [-3.99, 0.02, 20.64], [-1.99, 1.43, 20.68], [-2.0, 2.81, 22.73], [-3.99, 4.23, 22.63], [-4.0, 0.41, 24.18], [-2.0, 1.53, 24.8], [-9.98, 3.24, 7.17], [-7.99, 4.36, 6.54], [-11.97, 5.63, 8.61], [-9.98, 1.41, 8.71], [-9.98, 2.83, 10.71], [-11.97, 4.25, 10.67], [0.0, 0.0, 12.68], [-9.98, 1.41, 12.68], [-9.98, 2.82, 14.67], [0.0, 4.23, 14.67], [0.0, 0.0, 16.67], [-9.98, 1.41, 16.67], [-9.98, 2.82, 18.67], [0.0, 4.23, 18.67], [-11.97, 0.01, 20.64], [-9.98, 1.43, 20.68], [-9.98, 2.8, 22.75], [-0.0, 4.22, 22.64], [-0.01, 0.39, 24.19], [-9.98, 1.5, 24.81], [-0.39, 3.26, 43.86], [-9.38, 3.26, 41.92], [-10.87, 1.85, 40.72], [-10.87, 4.67, 40.72], [-0.39, 3.26, 39.51], [-9.37, 3.26, 37.63], [-0.39, 3.26, 34.43], [-9.37, 3.26, 32.55], [-10.87, 1.85, 31.34], [-10.87, 4.67, 31.34], [-0.39, 3.26, 30.14], [-9.36, 3.28, 28.22], [-6.38, 3.26, 43.86], [-3.39, 3.26, 41.92], [-4.88, 1.85, 40.72], [-4.89, 4.67, 40.72], [-6.38, 3.26, 39.51], [-3.39, 3.26, 37.63], [-6.38, 3.26, 34.43], [-3.39, 3.26, 32.55], [-4.88, 1.85, 31.35], [-4.88, 4.67, 31.35], [-6.38, 3.26, 30.15], [-3.4, 3.27, 28.19], [-3.39, 0.43, 43.86], [-0.39, 0.44, 41.92], [-1.89, 4.67, 40.72], [-1.89, 1.85, 40.72], [-3.39, 0.44, 39.51], [-0.39, 0.44, 37.63], [-3.39, 0.44, 34.43], [-0.39, 0.44, 32.55], [-1.89, 4.67, 31.34], [-1.88, 1.85, 31.33], [-3.38, 0.44, 30.14], [-0.37, 0.43, 28.2], [-9.37, 0.43, 43.86], [-6.38, 0.44, 41.92], [-7.88, 4.67, 40.72], [-7.88, 1.85, 40.72], [-9.37, 0.44, 39.51], [-6.38, 0.44, 37.63], [-9.37, 0.44, 34.43], [-6.38, 0.44, 32.55], [-7.88, 4.67, 31.36], [-7.87, 1.85, 31.35], [-9.37, 0.44, 30.14], [-6.39, 0.42, 28.26]], "relaxed_positions_A": [[-5.99, 3.24, 7.17], [-3.99, 4.36, 6.54], [-7.98, 5.63, 8.61], [-5.99, 1.41, 8.71], [-5.99, 2.83, 10.71], [-7.98, 4.25, 10.67], [-7.98, 0.0, 12.68], [-5.99, 1.41, 12.68], [-5.99, 2.82, 14.67], [-7.98, 4.23, 14.67], [-7.98, 0.0, 16.67], [-5.99, 1.41, 16.67], [-5.99, 2.82, 18.67], [-7.98, 4.23, 18.67], [-7.99, 0.02, 20.64], [-5.99, 1.43, 20.67], [-5.99, 2.82, 22.71], [-7.99, 4.23, 22.63], [-7.97, 0.41, 24.18], [-5.99, 1.57, 24.78], [-2.0, 3.24, 7.17], [-0.0, 4.36, 6.54], [-3.99, 5.63, 8.61], [-2.0, 1.41, 8.71], [-1.99, 2.83, 10.71], [-3.99, 4.25, 10.67], [-3.99, 0.0, 12.68], [-2.0, 1.41, 12.68], [-2.0, 2.82, 14.67], [-3.99, 4.23, 14.67], [-3.99, 0.0, 16.67], [-2.0, 1.41, 16.67], [-2.0, 2.82, 18.67], [-3.99, 4.23, 18.67], [-3.99, 0.02, 20.63], [-1.99, 1.44, 20.68], [-2.0, 2.81, 22.74], [-3.99, 4.24, 22.63], [-4.0, 0.42, 24.17], [-2.0, 1.54, 24.81], [-9.98, 3.24, 7.17], [-7.99, 4.36, 6.54], [-11.97, 5.63, 8.61], [-9.98, 1.41, 8.71], [-9.98, 2.83, 10.71], [-11.97, 4.25, 10.67], [0.0, 0.0, 12.68], [-9.98, 1.41, 12.68], [-9.98, 2.82, 14.67], [0.0, 4.23, 14.67], [0.0, 0.0, 16.67], [-9.98, 1.41, 16.67], [-9.98, 2.82, 18.67], [0.0, 4.23, 18.67], [-11.97, 0.01, 20.64], [-9.98, 1.44, 20.69], [-9.98, 2.8, 22.76], [-0.0, 4.22, 22.64], [-0.01, 0.39, 24.2], [-9.98, 1.51, 24.82], [-0.39, 3.24, 43.82], [-9.37, 3.25, 41.88], [-10.86, 1.83, 40.68], [-10.87, 4.66, 40.67], [-0.39, 3.25, 39.46], [-9.37, 3.25, 37.58], [-0.39, 3.25, 34.39], [-9.37, 3.25, 32.51], [-10.87, 1.84, 31.33], [-10.87, 4.66, 31.33], [-0.39, 3.25, 30.15], [-9.35, 3.27, 28.27], [-6.38, 3.24, 43.82], [-3.38, 3.25, 41.88], [-4.88, 1.83, 40.68], [-4.88, 4.66, 40.67], [-6.38, 3.25, 39.46], [-3.38, 3.25, 37.58], [-6.38, 3.25, 34.39], [-3.38, 3.25, 32.51], [-4.88, 1.84, 31.33], [-4.88, 4.66, 31.33], [-6.38, 3.25, 30.16], [-3.4, 3.26, 28.24], [-3.38, 0.42, 43.82], [-0.39, 0.42, 41.88], [-1.88, 4.66, 40.68], [-1.89, 1.84, 40.67], [-3.38, 0.43, 39.46], [-0.39, 0.42, 37.58], [-3.38, 0.42, 34.39], [-0.39, 0.43, 32.51], [-1.88, 4.66, 31.33], [-1.89, 1.84, 31.32], [-3.38, 0.43, 30.15], [-0.37, 0.42, 28.25], [-9.37, 0.42, 43.82], [-6.38, 0.42, 41.88], [-7.87, 4.66, 40.68], [-7.88, 1.84, 40.67], [-9.37, 0.43, 39.46], [-6.38, 0.42, 37.58], [-9.37, 0.42, 34.39], [-6.38, 0.43, 32.51], [-7.87, 4.66, 31.34], [-7.87, 1.84, 31.34], [-9.37, 0.43, 30.16], [-6.39, 0.41, 28.3]], "largest_force_eV_per_A": 0.025}, "run_times": ["structure search with the learned potential PET-MAD and D3 (108 atoms): 131 s on 16 vCPUs (AMD EPYC).", "r²SCAN+rVV10 potentials and edges of a bulk crystal in our DFT code, 2 runs (2 to 6 atoms): 5 to 8 s each on 16 vCPUs (Intel Xeon).", "HSE06 band edges of a bulk crystal in our DFT code (2 atoms): 6 s on 16 vCPUs (AMD EPYC).", "HSE06 band edges of a bulk crystal in our DFT code (6 atoms): 26 s on 16 vCPUs (AMD EPYC).", "r²SCAN+rVV10 relaxation of a slab in our DFT code, 3 runs (48 to 108 atoms): 108 to 471 s each on 16 vCPUs (Intel Xeon).", "r²SCAN+rVV10 single point of a slab in our DFT code, 3 runs (48 to 108 atoms): 56 to 160 s each on 16 vCPUs (Intel Xeon)."]}